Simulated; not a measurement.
{"formula": "BaBO2(OH)", "space_group": "P2_1/c", "property": "band gap", "method": {"name": "HSE06, without phonons or spin–orbit coupling, but for the values that name the coupling", "program": "dft", "known_error": "In our tests on crystals other than halides to which it gave 4 to 6 eV, HSE06 missed 14 measured band gaps by 0.4 eV on average, nearly always too narrow, and 28 edges of absorption by as much, either way."}, "notes": ["Coordinates of k are in the reciprocal axes of the conventional cell."], "caution": "The crystal's structure or ground state is in some doubt; see the notes after the results.", "structure": {"cell": {"a": 4.196, "b": 10.168, "c": 8.628, "beta": 115.76}, "sites": [["Ba", "4e", 0.0584, 0.0138, 0.2692], ["H", "4e", 0.1782, 0.7358, 0.6063], ["B", "4e", 0.3035, 0.2485, 0.6045], ["O", "4e", 0.009, 0.1781, 0.9819], ["O", "4e", 0.3139, 0.1165, 0.5865], ["O", "4e", 0.461, 0.678, 0.2643]], "relaxed_in": "r²SCAN", "starting_structure": "a guess, made by putting other elements into another crystal's structure, and relaxing or resizing it with learned potentials"}, "values": {"band_gap_eV": 5.77, "gap_type": "indirect", "valence_top_at": "zone-boundary point k = (0.5, 0, 0)", "conduction_bottom_at": "Γ", "least_direct_gap_eV": 5.87, "least_direct_gap_at": "Γ", "band_gap_with_spin_orbit_eV": 5.77}, "ground_state": {"method": "r²SCAN", "program": "dft", "energy_above_hull_meV_per_atom": 7, "band_gap_eV": 4.64, "magnetic_order": "none"}, "notes_on_the_results": {"notes": ["Spin–orbit coupling doesn't change the gap in r²SCAN on this structure, and so is taken not to change HSE06's.", "The remaining notes are on the crystal's structure and ground state.", "The crystal lies 7 meV per atom above another structure of this formula, one from our own calculations in space group P2_1/c too but with its atoms arranged differently."]}, "run_times": {"this_property": ["HSE06 single point with band energies (24 atoms, 20 k-points, bands at 6 k-points): 19 s on 16 vCPUs (AMD EPYC).", "r²SCAN+SOC single point with band energies (24 atoms, 36 k-points, with a search for the band edges over many further k-points): 20 s on 16 vCPUs (AMD EPYC).", "Together these used 10 vCPU-minutes.", "Of these, the runs added for a study of the band edges with spin–orbit coupling (methods run: r²SCAN+SOC) used 5.3 vCPU-minutes.", "A calculation may also rest on runs that weren't added for it."]}}